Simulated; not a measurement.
{"series": "Reactions of NbH3Cp2 in the gas: abstraction at Nb–H", "what_changes": "the other molecule", "about": "These values are gathered from the members' own records, and the series may have further members that aren't given here. A pair of members is compared in the methods that have both. The methods disagree on it if two put it in opposite orders, each by more than any stated margin, and it's otherwise too close to tell if one is within that margin. Signs are counted likewise. A percentage is null where the mean size is within the margin. Agreement between methods doesn't show that they're right.", "quantities": [{"quantity": "the reaction's enthalpy at 298 K, in kJ/mol", "methods_and_checks": ["Single points in def2-TZVPD in PySCF, on ωB97X-D3(BJ) structures (or in a few cases ωB97X-V's) that the learned potential OrbMol-v2 proposed, with harmonic thermal terms. Each is one reaction of free molecules in the gas, which was listed by rule, and the pair may react faster in another way. Against measurements on small molecules, ωB97M-V missed three of our five marks. Its reaction enthalpies are off by 7 kJ/mol on average (8%) in 27 cases with no transition metal, which passed, and by 20 (24%) in 14 with one, which missed. Its 16 rates of abstraction are off threefold on average, which passed. Its 12 other rates are off twentyfold, and their changes between like cases by 106%, which missed. The worst are its only two of transition metals: Ti(NMe2)4 with NH3 is ten million times too slow, for no known reason, and Fe(CO)4 with H2, which changes spin, 20,000 times too fast. Its 20 activation energies are off by 7 kJ/mol (42%), which missed. In that order CCSD(T), which lacks that Ti case, is off by 6%, 16%, elevenfold, eightfold and 21%. Four more cases have no calculated rate. Nearly all the rates are of silanes and germanes, and none is of Mo, W, Ru, Rh or Ir, nor of an exchange between centres, a silylation, an addition to an oxo or a transfer of O."], "members": [{"member": "NbH3Cp2 + CH3 → NbH2Cp2 + CH4 (Cp is cyclopentadienyl, C5H5)", "ωB97M-V": -189.9, "PW6B95-D3(BJ)": -185.8, "PBE0-D3(BJ)": -179.6, "r²SCAN-D4": -166.8}, {"member": "NbH3Cp2 + Cl → NbH2Cp2 + HCl (Cp is cyclopentadienyl, C5H5)", "note": "Its own record has doubts.", "ωB97M-V": -182.4, "PW6B95-D3(BJ)": -175.3, "PBE0-D3(BJ)": -176.1, "r²SCAN-D4": -174.9}, {"member": "NbH3Cp2 + H → NbH2Cp2 + H2 (Cp is cyclopentadienyl, C5H5)", "ωB97M-V": -182.3, "PW6B95-D3(BJ)": -177.6, "PBE0-D3(BJ)": -168.4, "r²SCAN-D4": -175.6}, {"member": "NbH3Cp2 + NH2 → NbH2Cp2 + NH3 (Cp is cyclopentadienyl, C5H5)", "note": "Its own record has doubts.", "ωB97M-V": -198.3, "PW6B95-D3(BJ)": -190.8, "PBE0-D3(BJ)": -188.1, "r²SCAN-D4": -176.9}, {"member": "NbH3Cp2 + O → NbH2Cp2 + OH (Cp is cyclopentadienyl, C5H5) (O as a triplet)", "note": "Its own record has doubts.", "ωB97M-V": -180.9, "PW6B95-D3(BJ)": -172.6, "PBE0-D3(BJ)": -176.0, "r²SCAN-D4": -181.7}, {"member": "NbH3Cp2 + OH → NbH2Cp2 + H2O (Cp is cyclopentadienyl, C5H5)", "ωB97M-V": -240.8, "PW6B95-D3(BJ)": -233.0, "PBE0-D3(BJ)": -231.3, "r²SCAN-D4": -225.2}], "agreement": {"margin": 4.0, "all methods": {"on_each_member's_sign": {"agree": 6, "disagree": 0}, "on_each_pair's_order": {"agree": 6, "disagree": 5, "too_close_to_tell": 4}}, "PW6B95-D3(BJ) against ωB97M-V": {"on_each_member's_sign": {"agree": 6, "disagree": 0}, "on_each_pair's_order": {"agree": 12, "disagree": 0, "too_close_to_tell": 3}, "mean_difference": 6.58, "mean_absolute_difference_as_percent_of_the_mean_size": 3.4, "mean_absolute_difference_in_changes_between_members_as_percent_of_their_mean_size": 8.6}, "PBE0-D3(BJ) against ωB97M-V": {"on_each_member's_sign": {"agree": 6, "disagree": 0}, "on_each_pair's_order": {"agree": 10, "disagree": 0, "too_close_to_tell": 5}, "mean_difference": 9.18, "mean_absolute_difference_as_percent_of_the_mean_size": 4.7, "mean_absolute_difference_in_changes_between_members_as_percent_of_their_mean_size": 16.3}, "r²SCAN-D4 against ωB97M-V": {"on_each_member's_sign": {"agree": 6, "disagree": 0}, "on_each_pair's_order": {"agree": 6, "disagree": 4, "too_close_to_tell": 5}, "mean_difference": 12.3, "mean_absolute_difference_as_percent_of_the_mean_size": 6.4, "mean_absolute_difference_in_changes_between_members_as_percent_of_their_mean_size": 48.4}}}, {"quantity": "the enthalpy of the fastest path's highest saddle over the free reactants at 298 K, in kJ/mol", "methods_and_checks": ["Single points in def2-TZVPD in PySCF, on ωB97X-D3(BJ) structures (or in a few cases ωB97X-V's) that the learned potential OrbMol-v2 proposed, with harmonic thermal terms. Each is one reaction of free molecules in the gas, which was listed by rule, and the pair may react faster in another way. Against measurements on small molecules, ωB97M-V missed three of our five marks. Its reaction enthalpies are off by 7 kJ/mol on average (8%) in 27 cases with no transition metal, which passed, and by 20 (24%) in 14 with one, which missed. Its 16 rates of abstraction are off threefold on average, which passed. Its 12 other rates are off twentyfold, and their changes between like cases by 106%, which missed. The worst are its only two of transition metals: Ti(NMe2)4 with NH3 is ten million times too slow, for no known reason, and Fe(CO)4 with H2, which changes spin, 20,000 times too fast. Its 20 activation energies are off by 7 kJ/mol (42%), which missed. In that order CCSD(T), which lacks that Ti case, is off by 6%, 16%, elevenfold, eightfold and 21%. Four more cases have no calculated rate. Nearly all the rates are of silanes and germanes, and none is of Mo, W, Ru, Rh or Ir, nor of an exchange between centres, a silylation, an addition to an oxo or a transfer of O."], "members": [{"member": "NbH3Cp2 + CH3 → NbH2Cp2 + CH4 (Cp is cyclopentadienyl, C5H5)", "ωB97M-V": 4.4, "PW6B95-D3(BJ)": -0.4, "PBE0-D3(BJ)": -2.4, "r²SCAN-D4": -0.8}, {"member": "NbH3Cp2 + NH2 → NbH2Cp2 + NH3 (Cp is cyclopentadienyl, C5H5)", "note": "Its own record has doubts.", "ωB97M-V": -10.5, "PW6B95-D3(BJ)": -14.1, "PBE0-D3(BJ)": -15.9, "r²SCAN-D4": -16.6}], "agreement": {"margin": 4.0, "all methods": {"on_each_member's_sign": {"agree": 1, "disagree": 0, "too_close_to_tell": 1}, "on_each_pair's_order": {"agree": 1, "disagree": 0}}, "PW6B95-D3(BJ) against ωB97M-V": {"on_each_member's_sign": {"agree": 1, "disagree": 0, "too_close_to_tell": 1}, "on_each_pair's_order": {"agree": 1, "disagree": 0}, "mean_difference": -4.2, "mean_absolute_difference_as_percent_of_the_mean_size": 56.4, "mean_absolute_difference_in_changes_between_members_as_percent_of_their_mean_size": 8.1}, "PBE0-D3(BJ) against ωB97M-V": {"on_each_member's_sign": {"agree": 1, "disagree": 0, "too_close_to_tell": 1}, "on_each_pair's_order": {"agree": 1, "disagree": 0}, "mean_difference": -6.1, "mean_absolute_difference_as_percent_of_the_mean_size": 81.9, "mean_absolute_difference_in_changes_between_members_as_percent_of_their_mean_size": 9.4}, "r²SCAN-D4 against ωB97M-V": {"on_each_member's_sign": {"agree": 1, "disagree": 0, "too_close_to_tell": 1}, "on_each_pair's_order": {"agree": 1, "disagree": 0}, "mean_difference": -5.65, "mean_absolute_difference_as_percent_of_the_mean_size": 75.8, "mean_absolute_difference_in_changes_between_members_as_percent_of_their_mean_size": 6.0}}}]}